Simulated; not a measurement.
{"formula": "Rb4Zr6BCl18", "space_group": "C2/m", "property": "Bader charges", "method": {"name": "r²SCAN+rVV10, with Bader's analysis of the density", "program": "our DFT code", "known_error": "In our tests on over 100 crystals, our DFT code's and VASP's mean charges of an element differed by 0.01 e in the median, and by about 0.3 e at most, in perchlorates, where our DFT code's match a calculation with all the electrons."}, "notes": ["Sites are numbered by element in the order of the structure's list, and are given only where an element's atoms differ by 0.05 e or more.", "A Bader charge is not an oxidation state: in a salt it's usually smaller, and in an alloy it also counts how the atoms share the space.", "Our own script averages the atoms' charges, and gives any maximum of the density on a bond between two like atoms of a non-metal or metalloid to those atoms.", "The remaining notes are on the crystal's structure and ground state.", "r²SCAN+rVV10 can choose the wrong magnetic order, or give one to a crystal that really has none."], "caution": "The crystal's structure or ground state is in some doubt; see the notes after the results.", "structure": {"cell": {"a": 10.712, "b": 16.841, "c": 9.7, "beta": 116.08}, "sites": [["Rb", "8j", 0.0974, 0.3407, 0.315], ["Zr", "4i", 0.1171, 0, 0.8438], ["Zr", "8j", 0.1484, 0.0993, 0.1531], ["B", "2a", 0, 0, 0], ["Cl", "4g", 0, 0.2164, 0], ["Cl", "4i", 0.2505, 0, 0.681], ["Cl", "4i", 0.3283, 0, 0.334], ["Cl", "8j", 0.0364, 0.1076, 0.3346], ["Cl", "8j", 0.1846, 0.2915, 0.6713], ["Cl", "8j", 0.2071, 0.3927, 0.9984]], "relaxed_in": "r²SCAN+rVV10", "starting_structure": "a guess, made by putting other elements into another crystal's structure, and relaxing or resizing it with learned potentials"}, "values": {"mean_charges_e": {"Rb": 0.88, "Zr": 1.98, "B": -2.35, "Cl": -0.72}, "charges_of_unlike_sites_e": {"Cl1": -0.72, "Cl2": -0.74, "Cl3": -0.72, "Cl4": -0.69, "Cl5": -0.77, "Cl6": -0.71}, "mean_basin_volumes_Å3": {"Rb": 28.4, "Zr": 13.0, "B": 17.2, "Cl": 31.6}}, "ground_state": {"method": "r²SCAN+rVV10", "program": "our DFT code", "energy_above_hull_meV_per_atom": 12, "magnetic_order": "ferromagnetic", "kind_of_order_is_decided_in_this_method": false}, "notes_on_the_results": {"notes": ["The remaining notes are on the crystal's structure and ground state.", "In r²SCAN+rVV10, a gap as narrow as this crystal's is often half the real one, or less."]}, "run_times": {"this_property": ["Our DFT code, r²SCAN+rVV10 single point with Bader charges (29 atoms, 60 k-points, spin-polarised): 90 s on 16 vCPUs (Intel Xeon)."]}}